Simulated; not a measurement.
{"formula": "AgPoF6", "space_group": "Fm-3m", "property": "plasma frequency and Fermi velocity", "method": {"name": "r²SCAN", "program": "The DFT code and BoltzTraP2 26.3.1", "known_error": "In our tests on 28 metals, its plasma frequencies missed the measured ones by 13% in the median and were mostly too high, most of all in the magnets Fe and FeSn, at 1.7 and 2.6 times the measured."}, "notes": ["BoltzTraP2 interpolated the bands from 666 irreducible k-points. The sums over the Fermi surface are at 300 K, without spin–orbit coupling. The plasma frequency is Drude's, unscreened. All electrons are taken to have one mean free path λ, which isn't calculated. Correlations that make electrons heavier are left out.", "The remaining notes are on the crystal's structure and ground state.", "Nearly all the compounds of Po from which the hull is built are copies of like elements' compounds, so a missing competing phase is likelier than usual."], "caution": "The crystal's structure or ground state is in some doubt; see the notes after the results.", "structure": {"cell": {"a": 8.678}, "sites": [["Ag", "4a", 0, 0, 0], ["Po", "4b", 0.5, 0.5, 0.5], ["F", "24e", 0.2579, 0, 0]], "relaxed_in": "r²SCAN", "starting_structure": "a guess, made by putting other elements into another crystal's structure, with its cell estimated from like compounds, by learned potentials and a fit to DFT's volumes"}, "values": {"plasma_frequency_eV": 2.5, "rms_fermi_velocity_1e5_m_per_s": 5.32, "resistivity_times_mean_free_path_1e-16_ohm_m2": 41.8}, "ground_state": {"method": "r²SCAN", "program": "dft", "energy_above_hull_meV_per_atom": 60, "magnetic_order": "none"}, "notes_on_the_results": {"notes": ["On their own k-mesh, these sums have 0.17 states per eV and atom at the Fermi level.", "The remaining notes are on the crystal's structure and ground state.", "The crystal's relaxation moved far from the starting structure.", "The crystal's relaxation began in space group P-1 with 8 atoms in the primitive cell, and ended within 0.03 Å of the higher symmetry of space group Fm-3m.", "In our runs, under 1% of the halogen-rich crystals that began from a measured structure were metals without moments. So the real crystal may distort, split its valences or take moments, and have a gap, though HSE06 seldom opened one in such a metal's own structure."]}, "run_times": {"this_property": ["r²SCAN single point with band energies, 3 runs (8 atoms, 7×7×7 k-mesh): from 18 s (bands at 260 k-points) to 31 s (bands at 666 k-points) on 16 vCPUs (Intel Xeon), summing to 75 s.", "BoltzTraP2, band interpolation and Boltzmann transport, 2 runs (8 atoms, 2 bands): 3 s (260 irreducible k-points) and 3 s (666 irreducible k-points) on 4 vCPUs (AMD EPYC).", "Together these used 20 vCPU-minutes."]}}